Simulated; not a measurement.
{"property": "energy of slip along a plane", "host": "TiN", "host_structure": "rock-salt", "slip": "slip by 1/2[1 -1 0] on (1 1 0)", "condition": "+3% of normal strain", "series": ["The slip by 1/2[1 -1 0] on (1 1 0) in rock-salt TiN, by normal strain"], "definition": "It's the generalised stacking-fault energy: the excess over the perfect crystal, for each unit of area, as the crystal above a plane slips on that below. Its highest value is the unstable fault energy, and isn't a dislocation's Peierls barrier. On the straight path the atoms and the cell relax only along the normal. Its second half mirrors its first. No atom relaxes along the vector, and the plane keeps its smallest cell, so a lower route may exist. The strain lies along the normal, with the plane's lattice held. Every functional's energy is at r²SCAN's constant normal stress, and counts the work done against that, which is most of the strain's effect, so their agreement on it says little.", "method": "r²SCAN, with plane waves and PAW, in a leaning periodic cell of 28 atoms with no vacuum, and one slip plane in its 22 Å. The learned potential PET-MAD mapped 121 shifts, up to 1.1 Å to either side of the straight path, in the unstrained neutral crystal. It found no route over 4% lower, and r²SCAN's top fell by under 2% when it was shaken and freed sideways. The plane waves faded out smoothly about a cutoff of 510 eV, with Gaussian smearing of 0.2 eV, and energies are taken to zero width. It was relaxed on 11×8×2 k-points, and its energy is on 19×13×2. The DFT code's search for lower electronic states ran on each final structure, and included magnetic ones. PBEsol, RPBE and LDA repeated the highest points as single points on r²SCAN's structures, at 480, 480 and 480 eV. The structures were scaled by 0.993 for PBEsol, 1.010 for RPBE and 0.986 for LDA, which brings the pure host to that functional's own volume. There is no spin–orbit coupling, and no vibration or temperature. Neighbours are listed out to 2.58 Å, or to 1.22 times the nearest one's distance if that is more.", "known_errors": "The energy of slip hasn't been checked against measurements. Cells half as long again moved six curves' tops by 0.3% on average. A search on a wider grid, with about four times the points, found no lower unbroken path for any of 20 curves drawn at random. The effect of strain or of carriers hasn't been checked against measurements.", "geometry_r2SCAN": {"vector_in_the_printed_cells_ang": [2.993, 0.0, 0.0], "its_length_ang": 2.993, "gap_between_the_atomic_planes_ang": 1.541}, "straight_path": {"highest_energy_mJ_per_m2": {"r2SCAN": 931, "PBEsol": 1001, "RPBE": 685, "LDA": 1113}, "agreement": "The methods agree on the sign. They span 428, or 46% of their mean size.", "its_share_of_the_vector": 0.33, "steepest_slope_r2SCAN_GPa": 17.97, "curve_r2SCAN": {"share_of_the_vector": [0.1, 0.2, 0.3, 0.33, 0.4, 0.5], "energy_mJ_per_m2": [367, 794, 928, 931, 915, 893], "restoring_stress_GPa": [17.92, 9.01, 1.06, -0.12, -1.1, 0.0], "expansion_along_the_normal_ang": [0.07, 0.21, 0.31, 0.33, 0.36, 0.38], "shortest_distance_across_the_plane_ang": ["Ti–N 2.05", "N–Ti 2.05", "Ti–N 2.06", "N–Ti 2.06", "N–Ti 2.06", "Ti–N 2.05"]}, "at_the_highest_point_r2SCAN": {"on_the_coarser_mesh_mJ_per_m2": 927, "nearest_inequivalent_atoms": [{"element": "N", "height_ang": -2.47, "neighbours_ang": "2 Ti at 2.082, 2 Ti at 2.116, 2 Ti at 2.146", "bader_charge_e": -1.86}, {"element": "N", "height_ang": 0.97, "neighbours_ang": "1 Ti at 2.059, 2 Ti at 2.110, 2 Ti at 2.116", "bader_charge_e": -1.77}, {"element": "Ti", "height_ang": 1.0, "neighbours_ang": "1 N at 2.059, 2 N at 2.082, 2 N at 2.116", "bader_charge_e": 1.78}, {"element": "N", "height_ang": 2.44, "neighbours_ang": "2 Ti at 2.082, 2 Ti at 2.116, 2 Ti at 2.146", "bader_charge_e": -1.86}, {"element": "Ti", "height_ang": 2.46, "neighbours_ang": "2 N at 2.110, 2 N at 2.116, 2 N at 2.152", "bader_charge_e": 1.85}, {"element": "Ti", "height_ang": 3.98, "neighbours_ang": "2 N at 2.116, 2 N at 2.146, 2 N at 2.163", "bader_charge_e": 1.82}], "cell_ang": [[2.993, 0.0, 0.0], [0.0, 4.232, 0.0], [0.988, 0.0, 21.905]], "atoms_ang": ["Ti 1.496 2.116 0.800", "N 1.496 0.000 0.792", "Ti 2.993 0.000 2.343", "N 2.993 2.116 2.333", "Ti 1.496 2.116 3.857", "N 1.496 0.000 3.872", "Ti 2.993 0.000 5.408", "N 2.993 2.116 5.416", "Ti 1.496 2.116 6.978", "N 1.496 0.000 6.954", "Ti 2.993 0.000 8.501", "N 2.993 2.116 8.515", "Ti 1.496 2.116 9.963", "N 1.496 0.000 9.988", "Ti 0.988 0.000 11.984", "N 0.988 2.116 11.958", "Ti 2.484 2.116 13.445", "N 2.484 0.000 13.431", "Ti 0.988 0.000 14.968", "N 0.988 2.116 14.992", "Ti 2.484 2.116 16.538", "N 2.484 0.000 16.530", "Ti 0.988 0.000 18.089", "N 0.988 2.116 18.074", "Ti 2.484 2.116 19.603", "N 2.484 0.000 19.613", "Ti 0.988 0.000 21.147", "N 0.988 2.116 21.154"]}}, "perfect_crystal_r2SCAN": {"space_group": "Fm-3m (225)", "unstrained_cell_to_which_the_indices_refer": {"a_ang": 4.232, "b_ang": 4.232, "c_ang": 4.232, "alpha": 90.0, "beta": 90.0, "gamma": 90.0}, "bulk_modulus_at_fixed_shape_and_sites_GPa": 296, "stress_xx_yy_zz_GPa_tension_positive": [5.0, 4.1, 15.2], "atoms": [{"element": "Ti", "neighbours_ang": "2 N at 2.116, 4 N at 2.148", "bader_charge_e": 1.84}, {"element": "N", "neighbours_ang": "2 Ti at 2.116, 4 Ti at 2.148", "bader_charge_e": -1.84}]}, "run_times": ["r²SCAN relaxation of the perfect crystal, in the DFT code (2 atoms): 21 s on 8 vCPUs (AMD EPYC).", "a search of paths of slip on the learned potential PET-MAD (18 atoms): 31 s on 16 vCPUs (Intel Xeon).", "r²SCAN single points of the perfect crystal, in the DFT code (28 atoms): 121 s on 8 vCPUs (AMD EPYC).", "r²SCAN relaxations and single points along a slip, in the DFT code, 7 runs (28 atoms): 111 to 258 s each on 16 vCPUs (AMD EPYC).", "PBEsol search for the perfect crystal's volume, in the DFT code (2 atoms): 8 s on 8 vCPUs (AMD EPYC).", "PBEsol single points on r²SCAN's structures, in the DFT code (28 atoms): 74 s on 16 vCPUs (AMD EPYC).", "RPBE search for the perfect crystal's volume, in the DFT code (2 atoms): 6 s on 8 vCPUs (AMD EPYC).", "RPBE single points on r²SCAN's structures, in the DFT code (28 atoms): 77 s on 16 vCPUs (AMD EPYC).", "LDA search for the perfect crystal's volume, in the DFT code (2 atoms): 5 s on 8 vCPUs (AMD EPYC).", "LDA single points on r²SCAN's structures, in the DFT code (28 atoms): 72 s on 16 vCPUs (AMD EPYC)."]}